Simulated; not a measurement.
{"material": "amorphous Mg₆₁Si₃₉ oxide", "family": "silicate, aluminate and oxynitride glasses", "design": {"Al": 0, "Mg": 61, "Sr": 0, "La": 0, "Y": 0, "Sc": 0, "Ta": 0, "Ti": 0, "nitrogen": 0}, "nominal_atomic_percent": {"Mg": 25.52, "Si": 16.32, "O": 58.16}, "method": "One small cell of this glass, which a learned potential quenched from the melt. r²SCAN in the DFT code relaxed the atoms without spin, in a cell whose volume the potential had set, and HSE06 was run on the result. A gap lies between a cell's highest filled and lowest empty levels at Γ, so tail and defect states count. The formation energy is from the elements' crystals and O₂ and N₂ molecules, with no correction. The quench is many orders of magnitude faster than any real melt's, and the glass has no hydrogen or pores, so a deposited film may be denser or lighter. This composition may crystallise or unmix when it is really melted.", "check_against_measurements": "None of these values has been checked against measurements.", "atoms_in_the_cell": {"Mg": 21, "O": 47, "Si": 13}, "shows_crystalline_order": false, "formation_energy_ev_per_atom": -2.941, "r2scan_gap_ev": 4.266, "hse06_gap_ev": 5.359, "relaxation": {"converged": true, "steps": 7, "energy_change_ev": -0.064, "largest_force_left_ev_per_angstrom": 0.039}, "structure_from_the_learned_potential": {"cubic_cell_side_angstrom": 9.941, "positions_angstrom": {"Mg": [[9.414, 7.041, 3.938], [8.129, 6.523, 8.584], [4.339, 0.639, 3.952], [3.085, 3.577, 6.935], [7.228, 9.524, 3.672], [8.302, 4.469, 6.05], [2.368, 6.021, 3.903], [0.318, 1.768, 6.091], [1.134, 5.113, 0.938], [7.675, 4.159, 0.546], [9.345, 1.445, 1.15], [4.955, 1.788, 8.635], [3.501, 0.051, 1.287], [7.139, 3.936, 3.23], [5.508, 6.552, 3.484], [0.264, 7.945, 0.543], [4.613, 4.125, 1.586], [4.75, 8.185, 6.663], [7.779, 1.006, 8.402], [1.618, 1.712, 3.456], [5.711, 8.563, 9.185]], "O": [[9.045, 7.357, 1.992], [7.917, 6.259, 6.651], [1.298, 1.733, 1.55], [6.236, 2.912, 1.4], [0.84, 0.351, 4.723], [9.599, 3.488, 7.162], [3.436, 2.403, 3.676], [4.74, 6.752, 8.016], [3.727, 6.642, 2.625], [9.688, 7.785, 8.521], [8.206, 8.283, 4.928], [1.314, 3.075, 9.145], [9.339, 0.457, 7.382], [1.738, 9.319, 7.842], [6.531, 7.998, 2.643], [0.949, 5.176, 2.891], [5.131, 0.632, 2.202], [6.306, 0.692, 9.772], [9.468, 4.951, 9.537], [7.214, 7.571, 0.091], [4.324, 3.976, 8.353], [5.789, 7.282, 5.274], [8.91, 3.48, 2.216], [7.003, 5.569, 1.948], [0.451, 2.975, 4.405], [0.036, 9.85, 9.904], [8.635, 2.511, 9.497], [3.134, 9.301, 5.618], [1.939, 6.869, 0.676], [6.735, 8.546, 7.325], [6.672, 5.026, 8.971], [7.294, 3.077, 5.058], [8.761, 5.129, 4.261], [7.756, 0.789, 2.13], [6.488, 1.898, 7.331], [4.796, 2.905, 5.758], [2.715, 3.9, 1.187], [1.352, 7.625, 4.382], [5.151, 4.448, 3.537], [3.432, 1.585, 0.005], [4.461, 5.719, 0.374], [4.294, 0.009, 7.747], [2.726, 9.668, 3.127], [2.356, 1.739, 6.764], [6.051, 0.719, 4.894], [4.13, 8.353, 0.503], [3.033, 4.657, 5.198]], "Si": [[7.228, 7.612, 6.056], [7.446, 7.133, 1.628], [9.711, 3.508, 8.763], [2.848, 0.231, 7.07], [6.367, 1.247, 1.394], [6.252, 2.079, 5.767], [1.9, 9.131, 4.438], [4.079, 3.645, 4.472], [0.174, 9.337, 8.334], [3.536, 6.956, 1.025], [9.787, 4.121, 3.449], [5.094, 5.371, 8.775], [2.231, 2.54, 0.486]]}}, "structure_relaxed_by_dft": {"cubic_cell_side_angstrom": 9.941, "positions_angstrom": {"Mg": [[9.385, 7.075, 3.974], [8.147, 6.51, 8.576], [4.326, 0.649, 3.954], [3.091, 3.59, 6.94], [7.216, 9.535, 3.684], [8.298, 4.484, 6.044], [2.352, 6.028, 3.869], [0.3, 1.766, 6.096], [1.164, 5.102, 0.915], [7.678, 4.148, 0.547], [9.349, 1.428, 1.144], [4.951, 1.8, 8.636], [3.522, 0.027, 1.283], [7.135, 3.941, 3.23], [5.515, 6.567, 3.478], [0.258, 7.92, 0.54], [4.622, 4.106, 1.573], [4.75, 8.197, 6.702], [7.76, 0.985, 8.388], [1.603, 1.745, 3.466], [5.766, 8.539, 9.219]], "O": [[9.064, 7.333, 2.015], [7.885, 6.27, 6.645], [1.291, 1.759, 1.557], [6.231, 2.894, 1.381], [0.821, 0.357, 4.705], [9.571, 3.48, 7.168], [3.427, 2.417, 3.667], [4.761, 6.724, 7.997], [3.731, 6.669, 2.629], [9.687, 7.788, 8.515], [8.187, 8.312, 4.949], [1.303, 3.039, 9.138], [9.35, 0.464, 7.404], [1.743, 9.331, 7.859], [6.56, 8.0, 2.646], [0.981, 5.119, 2.864], [5.143, 0.609, 2.212], [6.301, 0.671, 9.773], [9.477, 4.932, 9.542], [7.262, 7.54, 0.098], [4.332, 3.955, 8.372], [5.767, 7.316, 5.274], [8.894, 3.481, 2.232], [7.005, 5.57, 1.96], [0.425, 2.985, 4.424], [0.048, 9.828, 9.923], [8.633, 2.49, 9.504], [3.116, 9.318, 5.608], [1.957, 6.864, 0.679], [6.725, 8.562, 7.338], [6.681, 5.013, 8.977], [7.294, 3.082, 5.054], [8.78, 5.153, 4.257], [7.757, 0.791, 2.126], [6.488, 1.928, 7.338], [4.783, 2.931, 5.757], [2.74, 3.889, 1.13], [1.34, 7.628, 4.374], [5.139, 4.45, 3.529], [3.425, 1.551, 0.008], [4.492, 5.718, 0.387], [4.295, 0.049, 7.715], [2.716, 9.668, 3.114], [2.334, 1.756, 6.749], [6.033, 0.741, 4.897], [4.157, 8.343, 0.491], [3.025, 4.667, 5.182]], "Si": [[7.205, 7.634, 6.065], [7.469, 7.129, 1.64], [9.705, 3.488, 8.768], [2.837, 0.253, 7.069], [6.372, 1.231, 1.392], [6.238, 2.097, 5.775], [1.888, 9.138, 4.425], [4.07, 3.655, 4.466], [0.179, 9.338, 8.349], [3.553, 6.951, 1.019], [9.785, 4.129, 3.447], [5.105, 5.36, 8.776], [2.23, 2.519, 0.471]]}}, "run_times": ["a learned potential's quench at 7 K/ps in LAMMPS, 4 melts to a run, 4 runs (399 atoms): 5,058 to 5,168 s each on 4 vCPUs (Intel Xeon).", "a learned potential's quench of 6 small cells in LAMMPS (79 atoms): 340 s on 4 vCPUs (Intel Xeon).", "r²SCAN relaxation, 6 runs (79 to 81 atoms): 20 to 86 s each on 16 vCPUs (Intel Xeon).", "r²SCAN single point, 6 runs (79 to 81 atoms): 11 to 31 s each on 16 vCPUs (Intel Xeon).", "HSE06 single point, 6 runs (79 to 81 atoms): 48 to 131 s each on 16 vCPUs (Intel Xeon)."]}